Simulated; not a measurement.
{"material": "Im-3m Ta(110) on P-3m1 HfS₂(0001)", "family": "metals on semiconductors and insulators", "design": {"substrate": "HfS2", "film": "Ta", "fit": 1}, "method": "One abrupt interface between two stoichiometric slabs in vacuum, at 0 K, with the film strained to the substrate. Indices are on the axes of each space group's standard setting. Each crystal was relaxed beforehand in r²SCAN+rVV10 in VASP. The learned potential PET-MAD ranked its faces and endings, and with D3 chose the arrangement, and but for magnetic metals and some other magnets set the film's thinning and inner displacements and each slab's far face, which DFT holds as they are. r²SCAN+rVV10 in our DFT code (PAW, 480 eV, dipole correction) relaxed up to 6 Å on each side of the interface, and the same atoms of each slab alone, for up to three pairs of endings. The values are those of the pair with the highest work of separation less the cost of its two cuts, which is the potential's less what the bare slabs gain in DFT. Band edges are those of the unstrained bulk crystals in HSE06, plus any spin–orbit shift from r²SCAN in VASP, lined up by the atoms' potentials in each slab's middle, and followed to the interface along any field there.", "check_against_measurements": {"summary": "The barriers were compared with published measurements on 249 pairs, whatever face was measured and with a pair's two barriers related by its measured gap, and were 0.45 eV off for electrons and 0.53 for holes (root mean square), with the largest misses on wide gaps. Their differences between two substrates under one metal beat predicting none, though for electrons only narrowly without the gaps of over 5 eV, but those between two metals on one substrate didn't: they were 0.44 eV off against 0.38, though 70% of those measured at 0.2 eV or more had the right sign. The works were compared with those of 62 pairs, mostly from liquid drops on ceramics or glass and then raised by 28% (the median by which the solid metals' calculated surface energies exceed their liquids' measured surface tensions), and were 0.76 J/m² too high on average, most of all on nitrides, SiC and diamond, and their differences were worse than predicting none (1.04 against 0.54 J/m²). The dipole is unchecked. Where two metals' barriers were calculated to differ by 0.65 eV or more, the measured difference was typically a third of that, so a ranking of metals is the calculation's, and may not hold in real contacts. The 25 electron barriers that were calculated at 0.6 eV or less, with 1.5 eV or more for holes, were 0.5 eV too low on average. About a fifth of the library was added after this comparison: most of its magnets, ordered alloys and semimetals, every crystal of over 24 atoms, and those with Pr, Nd or a noble gas. Eleven electron barriers with those metals, seven of them Cr's, were then 0.77 eV off, or 0.43 without Cr on BN, which was 2.2 eV too low. Three more were stopped unfinished.", "properties": {"electron barrier": {"bar": "missed, with an error in a change of substrate of 0.63 eV, against a bar of 0.40 and 1.31 for predicting no change", "least_change_taken_as_resolved": "0.65 eV"}, "hole barrier": {"bar": "missed, with an error in a change of substrate of 0.80 eV, against a bar of 0.40 and 1.71 for predicting no change", "least_change_taken_as_resolved": "0.8 eV"}}, "failed": {"a barrier's change between two metals on one substrate": "an error of 0.44 eV, against a bar of 0.40 and 0.38 for predicting no change", "work of separation": "an error in a change of 1.04 J/m², against a bar of 0.45 and 0.54 for predicting no change"}}, "known_limit": "Against measurements of liquid metals on crystals with a gap, this method's works of separation did worse than predicting no change. They are those of ideal, clean faces, and can be many times the measured ones, above all on diamond, SiC and nitrides.", "warnings": ["Nothing tests how far the two crystals would react in time, or whether this interface could be grown. Other faces, endings or oxygen contents can give very different values."], "caution": "Some of these results are doubtful; see the notes after them.", "substrate": {"formula": "HfS2", "space_group": "P-3m1", "lattice_lengths_A": [3.63, 3.63, 5.885], "face": "(0001)", "cells_in_the_ending": 1, "outer_planes_before_relaxing": "S, Hf at 1.4 Å, S at 2.9 Å", "on_the_relaxed_bare_face": "each element's outermost atom lies at a depth of 0.0 Å for S and 1.4 Å for Hf", "hse06_gap_eV": 1.85, "r2scan_rvv10_gap_without_spin_orbit_coupling_eV": 1.33, "spin_orbit_coupling_included": true, "bare_ionisation_energy_eV": 6.81, "bare_electron_affinity_eV": 4.96}, "film": {"formula": "Ta", "space_group": "Im-3m", "lattice_lengths_A": [3.294, 3.294, 3.294], "face": "(110)", "cells_in_the_ending": 1, "outer_planes_before_relaxing": "Ta, Ta at 2.3 Å", "note": "The lattice lengths are the unstrained crystal's, and the bare levels the strained film's.", "bare_work_function_eV": 4.99}, "fit": "9 cells of Ta(110) on 6 of HfS₂(0001), with [3-3-1] along [11-20], in 68.5 Å² and 117 atoms; the film is strained by +2.5% and −3.3% in the plane and +0.9% along its normal", "values": {"electron_barrier_eV": 0.22, "hole_barrier_eV": 1.63, "work_of_separation_J_per_m2": 2.0, "shortest_distance_across_A": 2.39, "interface_dipole_eV": -0.19}, "standard_errors": {"electron_barrier_eV": 0.2, "hole_barrier_eV": 0.2, "interface_dipole_eV": 0.2}, "definitions": {"electron_barrier_eV": "The substrate's conduction edge less the Fermi level.", "hole_barrier_eV": "The Fermi level less the substrate's valence edge.", "work_of_separation_J_per_m2": "The energy to part the interface into two relaxed slabs, with the film still strained.", "shortest_distance_across_A": "The shortest distance between an atom of the substrate and one of the film.", "interface_dipole_eV": "How far joining raises the film's levels against the substrate's, from where a common vacuum level puts them.", "standard_errors": "Rough allowances for tied endings, a field in a slab, charge in r²SCAN's bands or a semimetal's gap on the k-mesh. They aren't statistical, and leave out the method's own error."}, "search": ["the learned potential PET-MAD, with D3's dispersion, relaxed 32 placings, and has a work of separation of 2.14 J/m² for this one", "HfS₂ ends, before relaxing and in one cell of its face, in S, Hf at 1.4 Å, S at 2.9 Å"], "other_endings": [], "bonding": "shortest distance across 2.39 Å (Ta–S, the film's atom first); contacts within 1.17 times their covalent radii and 0.7 Å of both atoms' shortest: Ta–S 24.8 per nm² at 2.39–3.08 Å", "structure": {"cell_A": [[-7.26, 0.0, 0.0], [1.815, -9.431, 0.0], [0.0, 0.0, 44.8]], "symbols": "S Hf S S Hf S S Hf S S Hf S S Hf S S Hf S S Hf S S Hf S S Hf S S Hf S S Hf S S Hf S S Hf S S Hf S S Hf S S Hf S S Hf S S Hf S S Hf S S Hf S S Hf S S Hf S S Hf S S Hf S Ta Ta Ta Ta Ta Ta Ta Ta Ta Ta Ta Ta Ta Ta Ta Ta Ta Ta Ta Ta Ta Ta Ta Ta Ta Ta Ta Ta Ta Ta Ta Ta Ta Ta Ta Ta Ta Ta Ta Ta Ta Ta Ta Ta Ta", "substrate_atoms": 72, "positions_from_the_learned_potential_A": [[-1.82, -5.25, 6.55], [-3.64, -6.3, 7.99], [-3.63, -4.2, 9.42], [-1.81, -5.24, 12.43], [-3.63, -6.29, 13.87], [-3.63, -4.19, 15.3], [-1.81, -5.24, 18.32], [-3.63, -6.29, 19.75], [-3.63, -4.19, 21.19], [-1.72, -5.0, 24.19], [-3.55, -6.32, 25.17], [-3.46, -4.63, 27.05], [-3.63, -2.1, 6.55], [-5.45, -3.16, 7.99], [-5.45, -1.06, 9.42], [-3.63, -2.1, 12.43], [-5.44, -3.14, 13.87], [-5.44, -1.05, 15.3], [-3.63, -2.1, 18.32], [-5.44, -3.14, 19.75], [-5.44, -1.05, 21.19], [-3.53, -2.21, 24.41], [-5.33, -3.15, 25.89], [-5.72, -0.89, 27.04], [-5.45, -5.25, 6.55], [-0.01, -6.3, 7.99], [-0.0, -4.2, 9.42], [-5.44, -5.24, 12.43], [0.0, -6.29, 13.87], [0.0, -4.19, 15.3], [-5.44, -5.24, 18.32], [0.0, -6.29, 19.75], [0.0, -4.19, 21.19], [-5.44, -5.08, 24.15], [0.01, -6.27, 25.38], [0.1, -4.41, 27.14], [-0.0, -2.1, 6.55], [-1.82, -3.16, 7.99], [-1.82, -1.06, 9.42], [0.0, -2.1, 12.43], [-1.81, -3.14, 13.87], [-1.81, -1.05, 15.3], [0.0, -2.1, 18.32], [-1.81, -3.14, 19.75], [-1.81, -1.05, 21.19], [0.02, -2.23, 24.39], [-1.77, -2.99, 26.09], [-1.76, -0.52, 27.06], [-0.0, -8.39, 6.55], [-3.64, -0.01, 7.99], [-1.82, -7.34, 9.42], [0.0, -8.38, 12.43], [-3.63, -0.0, 13.87], [-1.81, -7.33, 15.3], [0.0, -8.38, 18.32], [-3.63, -0.0, 19.75], [-1.81, -7.33, 21.19], [-0.11, -8.36, 24.02], [-3.72, -0.04, 25.53], [-1.89, -7.28, 26.82], [-3.63, -8.39, 6.55], [-0.01, -0.01, 7.99], [-5.45, -7.34, 9.42], [-3.63, -8.38, 12.43], [0.0, 0.0, 13.87], [-5.44, -7.33, 15.3], [-3.63, -8.38, 18.32], [0.0, 0.0, 19.75], [-5.44, -7.33, 21.19], [-3.59, -8.46, 23.93], [1.78, -9.38, 25.27], [-5.32, -7.25, 26.93], [-1.44, -4.74, 38.25], [-1.15, -6.31, 36.01], [-1.45, -4.74, 33.64], [-1.15, -6.32, 31.24], [-1.54, -4.66, 29.01], [-4.07, -3.7, 38.25], [-3.77, -5.26, 36.01], [-4.07, -3.69, 33.64], [-3.8, -5.3, 31.25], [-4.13, -3.59, 29.09], [-6.08, -5.79, 38.25], [-5.79, -7.36, 36.01], [-6.09, -5.79, 33.64], [-5.8, -7.38, 31.23], [1.09, -5.83, 28.95], [-0.84, -7.89, 38.25], [-2.36, -0.03, 36.01], [-0.85, -7.88, 33.64], [-2.36, -0.01, 31.3], [-0.87, -7.95, 28.93], [-3.46, -6.84, 38.25], [-3.17, -8.41, 36.01], [-3.47, -6.84, 33.64], [-3.18, -8.35, 31.27], [-3.48, -6.79, 28.81], [-5.48, -8.93, 38.25], [-7.0, -1.07, 36.01], [-5.49, -8.93, 33.64], [-6.99, -1.05, 31.28], [-5.46, -8.97, 28.82], [-2.05, -1.6, 38.25], [-1.75, -3.17, 36.01], [-2.06, -1.6, 33.64], [-1.76, -3.2, 31.35], [-2.05, -1.67, 29.13], [-4.67, -0.55, 38.25], [-4.38, -2.12, 36.01], [-4.68, -0.55, 33.64], [-4.38, -2.11, 31.38], [-4.62, -0.56, 29.16], [-6.69, -2.65, 38.25], [-6.39, -4.22, 36.01], [-6.7, -2.64, 33.64], [-6.4, -4.22, 31.26], [-6.66, -2.63, 28.88]], "relaxed_positions_A": [[-1.82, -5.25, 6.55], [-3.64, -6.3, 7.99], [-3.63, -4.2, 9.42], [-1.81, -5.24, 12.43], [-3.63, -6.29, 13.87], [-3.63, -4.19, 15.3], [-1.81, -5.24, 18.32], [-3.63, -6.29, 19.75], [-3.63, -4.19, 21.19], [-1.69, -5.03, 24.19], [-3.51, -6.33, 25.2], [-3.43, -4.66, 27.08], [-3.63, -2.1, 6.55], [-5.45, -3.16, 7.99], [-5.45, -1.06, 9.42], [-3.63, -2.1, 12.43], [-5.44, -3.14, 13.87], [-5.44, -1.05, 15.3], [-3.63, -2.1, 18.32], [-5.44, -3.14, 19.75], [-5.44, -1.05, 21.19], [-3.55, -2.16, 24.52], [-5.31, -3.12, 26.06], [-5.87, -0.91, 27.12], [-5.45, -5.25, 6.55], [-0.01, -6.3, 7.99], [-0.0, -4.2, 9.42], [-5.44, -5.24, 12.43], [0.0, -6.29, 13.87], [0.0, -4.19, 15.3], [-5.44, -5.24, 18.32], [0.0, -6.29, 19.75], [0.0, -4.19, 21.19], [-5.38, -5.06, 24.22], [0.07, -6.24, 25.44], [0.06, -4.42, 27.21], [-0.0, -2.1, 6.55], [-1.82, -3.16, 7.99], [-1.82, -1.06, 9.42], [0.0, -2.1, 12.43], [-1.81, -3.14, 13.87], [-1.81, -1.05, 15.3], [0.0, -2.1, 18.32], [-1.81, -3.14, 19.75], [-1.81, -1.05, 21.19], [0.05, -2.27, 24.39], [-1.77, -3.02, 26.12], [-1.6, -0.56, 27.02], [-0.0, -8.39, 6.55], [-3.64, -0.01, 7.99], [-1.82, -7.34, 9.42], [0.0, -8.38, 12.43], [-3.63, 0.0, 13.87], [-1.81, -7.33, 15.3], [0.0, -8.38, 18.32], [-3.63, 0.0, 19.75], [-1.81, -7.33, 21.19], [-0.11, -8.35, 24.17], [-3.77, -0.14, 25.95], [-1.85, -7.24, 26.87], [-3.63, -8.39, 6.55], [-0.01, -0.01, 7.99], [-5.45, -7.34, 9.42], [-3.63, -8.38, 12.43], [0.0, 0.0, 13.87], [-5.44, -7.33, 15.3], [-3.63, -8.38, 18.32], [0.0, 0.0, 19.75], [-5.44, -7.33, 21.19], [-3.47, -8.51, 24.05], [1.83, -9.43, 25.21], [-5.26, -7.27, 27.0], [-1.51, -4.74, 38.26], [-1.22, -6.31, 36.03], [-1.52, -4.74, 33.66], [-1.22, -6.31, 31.32], [-1.64, -4.66, 29.03], [-4.13, -3.69, 38.26], [-3.84, -5.26, 36.03], [-4.14, -3.69, 33.66], [-3.87, -5.28, 31.32], [-4.23, -3.61, 29.09], [-6.15, -5.79, 38.26], [-5.86, -7.36, 36.03], [-6.16, -5.78, 33.66], [-5.87, -7.37, 31.32], [1.02, -5.85, 28.98], [-0.91, -7.88, 38.26], [-2.43, -0.02, 36.03], [-0.92, -7.88, 33.66], [-2.41, -0.02, 31.36], [-0.96, -7.93, 29.0], [-3.53, -6.84, 38.26], [-3.23, -8.41, 36.03], [-3.54, -6.83, 33.66], [-3.23, -8.36, 31.37], [-3.54, -6.81, 28.9], [-5.55, -8.93, 38.26], [-7.07, -1.07, 36.03], [-5.56, -8.93, 33.66], [-7.07, -1.06, 31.36], [-5.56, -8.94, 28.91], [-2.12, -1.6, 38.26], [-1.82, -3.17, 36.03], [-2.13, -1.59, 33.66], [-1.82, -3.18, 31.39], [-2.16, -1.65, 29.07], [-4.74, -0.55, 38.26], [-4.44, -2.12, 36.03], [-4.75, -0.55, 33.66], [-4.45, -2.11, 31.42], [-4.69, -0.53, 29.17], [-6.76, -2.64, 38.26], [-6.46, -4.21, 36.03], [-6.76, -2.64, 33.66], [-6.47, -4.21, 31.34], [-6.77, -2.63, 28.91]], "largest_force_eV_per_A": 0.036}, "notes_on_the_results": {"warnings": ["The Fermi level has reached r²SCAN's own conduction band, whose carriers hold it back, so the barriers are less sure. The edges are read just behind the relaxed atoms."]}, "run_times": ["structure search with the learned potential PET-MAD and D3 (117 atoms): 127 s on 16 vCPUs (AMD EPYC).", "r²SCAN+rVV10 potentials and edges of a bulk crystal in our DFT code (3 atoms): 5 s on 16 vCPUs (AMD EPYC).", "HSE06 band edges of a bulk crystal in our DFT code (3 atoms): 8 s on 16 vCPUs (AMD EPYC).", "r²SCAN+rVV10 relaxation of a slab in our DFT code, 3 runs (45 to 117 atoms): 23 to 419 s each on 16 vCPUs (AMD EPYC, Intel Xeon).", "r²SCAN+rVV10 single point of a slab in our DFT code, 3 runs (45 to 117 atoms): 71 to 918 s each on 16 vCPUs (AMD EPYC, Intel Xeon)."]}